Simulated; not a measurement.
{"formula": "EuGa2Br8", "space_group": "C2/m", "property": "orbital make-up of the electronic states", "method": {"name": "r²SCAN+rVV10, with Löwdin's projections of the states", "program": "our DFT code", "known_error": "In our tests on 61 crystals, our DFT code and VASP agreed within 0.05 eV on a centre and 1 point on a share nine times in ten, but another choice of orbitals often changes a share by 10 to 60% of itself, and typically moves a centre by 0.1 eV, or by 0.3 for an early metal's d and 0.7 for a metal's p."}, "notes": ["Our DFT code projects the states on free atoms' orbitals, made orthogonal by Löwdin's method, and our own script averages over energy, so counts and shares are approximate.", "A shell's centre is the mean energy of the middle 80% of its filled states, over all its element's atoms, and its marks are the means around their 10% and 90% points. Its count includes its share of the bonds, so a formally empty shell has one too.", "Energies are from the valence-band top, and states are counted down to −12 eV, or −17 for Eu 5d, Ga 4s, Ga 4p and Br 4p. A shell may have gaps between its marks, so its centre is a mean and needn't be a level. Weight in a distant band can pull a mark far out, and the centre too.", "The shares of the highest filled and the lowest empty state are means over any states that are degenerate with them. Those within 0.3 eV can differ, since a flatter band nearby can outweigh that state.", "The rest of the states lies in shells that aren't named, such as most elements' outer s, or in no orbital, as between the atoms. Most metals' empty p shells aren't projected on, so their neighbours' counts and shares take in part of that weight.", "The d shell of Eu is wide enough to take in part of the neighbours' states, so its weight in the filled states can be too high.", "These states are calculated without spin–orbit coupling, which would split Br 4p and Eu 4f.", "The remaining notes are on the crystal's structure and ground state.", "r²SCAN can make the volume of a compound of divalent Eu 5% too small.", "r²SCAN puts europium's filled 4f states too high, so the real gap may be much wider than r²SCAN's.", "r²SCAN+rVV10 can choose the wrong magnetic order, or give one to a crystal that really has none."], "caution": "The crystal's structure or ground state is in some doubt; see the notes after the results.", "structure": {"cell": {"a": 13.364, "b": 8.057, "c": 7.052, "beta": 102.78}, "sites": [["Eu", "2a", 0, 0, 0], ["Ga", "4i", 0.1999, 0, 0.6737], ["Br", "4i", 0.1821, 0, 0.3325], ["Br", "4i", 0.3748, 0, 0.7937], ["Br", "8j", 0.1125, 0.2287, 0.768]], "relaxed_in": "r²SCAN+rVV10", "starting_structure": "a guess, made by putting other elements into another crystal's structure, and relaxing or resizing it with learned potentials"}, "values": {"filled_shells": {"Eu 5d": {"electrons_per_atom": 1.0, "centre_eV": null, "lower_mark_eV": null, "upper_mark_eV": -3.6}, "Eu 4f": {"electrons_per_atom": 7.0, "centre_eV": -0.04, "lower_mark_eV": -0.1, "upper_mark_eV": 0.0}, "Ga 4s": {"electrons_per_atom": 0.8, "centre_eV": -8.32, "lower_mark_eV": -10.1, "upper_mark_eV": -8.1}, "Ga 4p": {"electrons_per_atom": 1.4, "centre_eV": null, "lower_mark_eV": null, "upper_mark_eV": -4.9}, "Br 4p": {"electrons_per_atom": 5.3, "centre_eV": -4.31, "lower_mark_eV": -6.2, "upper_mark_eV": -3.2}}, "shares_within_0.3_eV_of_the_valence_band_top_percent": {"Eu 4f": 99, "Br 4p": 1}, "shares_within_0.3_eV_of_the_conduction_band_bottom_percent": {"Ga 4s": 41, "Br 4p": 29, "Eu 5d": 14, "Eu 4f": 1, "Ga 4p": 1, "the rest": 16}, "shares_of_the_highest_filled_state_percent": {"Eu 4f": 98, "Br 4p": 2}, "shares_of_the_lowest_empty_state_percent": {"Ga 4s": 39, "Br 4p": 26, "Eu 5d": 12, "the rest": 23}, "other_spins_edge_below_the_valence_band_top_eV": 3.03, "other_spins_edge_above_the_conduction_band_bottom_eV": 0.1, "top_and_bottom_have_opposite_spins": false}, "ground_state": {"method": "r²SCAN+rVV10", "program": "our DFT code", "energy_above_hull_meV_per_atom": 8, "magnetic_order": "ferromagnetic", "kind_of_order_is_decided_in_this_method": false}, "notes_on_the_results": {"notes": ["Part of Eu 5d lies far down, among the s bands, which pull its lower mark down to −14.4 eV, and can pull its centre too, which comes out at −5.48 eV, so neither is given as a value.", "Part of Ga 4p lies far down, among the s bands, which pull its lower mark down to −16.3 eV, and can pull its centre too, which comes out at −7.78 eV, so neither is given as a value.", "The remaining notes are on the crystal's structure and ground state.", "The crystal's relaxation moved far from the starting structure.", "The magnetic order is undecided, since the lowest states are too close to rank with confidence. The spins lie 7.1 Å or more apart and hardly couple, so they would be paramagnetic at all but the lowest temperatures."]}, "run_times": {"this_property": ["Our DFT code, r²SCAN+rVV10 single point with density of states (11 atoms, 5×5×5 k-mesh, 8×8×8 k-mesh for the density of states, spin-polarised): 99 s on 16 vCPUs (Intel Xeon)."]}}